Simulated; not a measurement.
{"series": "Nb clusters on monolayer WSe₂", "what_changes": "the number of atoms", "about": "These values are gathered from the members' own records, and the series may have further members that aren't given here. A pair of members is compared in the methods that have both. The methods disagree on it if two put it in opposite orders, each by more than any stated margin, and it's otherwise too close to tell if one is within that margin. Signs are counted likewise. A percentage is null where the mean size is within the margin. Agreement between methods doesn't show that they're right.", "quantities": [{"quantity": "heaped less flat, for the whole cluster (positive if flat is lower), in eV", "methods_and_checks": ["Slab DFT in our DFT code, on the lowest flat and heaped clusters that a search with learned potentials and DFT found. Each semilocal method relaxed those, and any hybrid's or VASP's values are single points. A positive binding is a gain. One that breaks or much stretches a bond of the slab counts as reacted, and is used only where no other was found, or where most clusters react. A cluster is heaped if an atom sits on top of others, or stands over 1.2 Å above one and clearly further from the slab, so an upright one counts. Any other is called flat, and can be tilted, puckered or even three-dimensional. Either may be a saddle. This method missed our own marks against measurements. In r²SCAN+rVV10, dimers' binding on metals had a median error of 47% (0.09 eV; always guessing the measured median gives 34%), too strong in 6 of 14, with the right sign in 10 of 11 changes over 0.1 eV. Lone atoms' binding, nearly all on metals, had a median error of 26% (0.53 eV; always guessing the measured median gives 15%), too strong in 21 of 26, with the right sign in 48 of 62 changes over 0.1 eV. Whether the flat cluster of six is the lower gave the observed wetting in 50 of 59 pairs, and wrongly said 'wets' in 9 and 'does not wet' in 0, while guessing that metals alone are wetted gets 50. No nitride, silica or passivated face was among these. The search can miss a form's lowest cluster, and the slab, its mesh or a sheet's cell can be too small. A search of twice the effort from another seed, on 25 random pairs whose surface mostly stays intact, ended over 0.1 eV lower for 8 of 129 structures and as much higher for 1 (by at most 1.2 eV, or 11% of that one's binding against free atoms). It found 6 forms that the first hadn't, and missed 3. With a denser mesh (and a metal one layer thicker) or a wider sheet, the binding per atom of 12 clusters of four against free atoms moved by at most 0.09 eV (2%). Heaped less flat moved by at most 0.11 eV (10% of its mean size), but for one case whose new search missed the lowest heap, by 2.0 eV."], "members": [{"member": "2 atoms", "note": "Its own record lists doubts.", "r²SCAN+rVV10": 0.43, "PBEsol": 0.53, "rev-vdW-DF2": 0.44, "HSE06+D3(BJ)": 0.51}, {"member": "3 atoms", "note": "Its own record lists doubts.", "r²SCAN+rVV10": 0.58}, {"member": "4 atoms", "note": "Its own record lists doubts.", "r²SCAN+rVV10": -0.18, "PBEsol": -0.44, "rev-vdW-DF2": -0.2, "HSE06+D3(BJ)": -0.31}, {"member": "5 atoms", "note": "Its own record lists doubts.", "r²SCAN+rVV10": -1.65, "PBEsol": -1.87, "rev-vdW-DF2": -1.56}, {"member": "6 atoms", "note": "Its own record lists doubts.", "r²SCAN+rVV10": -2.35, "PBEsol": -2.4, "rev-vdW-DF2": -2.07, "HSE06+D3(BJ)": -2.29}], "agreement": {"margin": 0.05, "all methods": {"on_each_member's_sign": {"agree": 4, "disagree": 0}, "on_each_pair's_order": {"agree": 6, "disagree": 0}}, "PBEsol against r²SCAN+rVV10": {"on_each_member's_sign": {"agree": 4, "disagree": 0}, "on_each_pair's_order": {"agree": 6, "disagree": 0}, "mean_difference": -0.107, "mean_absolute_difference_as_percent_of_the_mean_size": 13.7, "mean_absolute_difference_in_changes_between_members_as_percent_of_their_mean_size": 12.7}, "rev-vdW-DF2 against r²SCAN+rVV10": {"on_each_member's_sign": {"agree": 4, "disagree": 0}, "on_each_pair's_order": {"agree": 6, "disagree": 0}, "mean_difference": 0.09, "mean_absolute_difference_as_percent_of_the_mean_size": 8.7, "mean_absolute_difference_in_changes_between_members_as_percent_of_their_mean_size": 10.0}, "HSE06+D3(BJ) against r²SCAN+rVV10": {"on_each_member's_sign": {"agree": 3, "disagree": 0}, "on_each_pair's_order": {"agree": 3, "disagree": 0}, "mean_difference": 0.00333, "mean_absolute_difference_as_percent_of_the_mean_size": 9.1, "mean_absolute_difference_in_changes_between_members_as_percent_of_their_mean_size": 7.6}}}, {"quantity": "binding of the last atom, against a lone adatom, in eV", "methods_and_checks": ["Slab DFT in our DFT code, on the lowest flat and heaped clusters that a search with learned potentials and DFT found. Each semilocal method relaxed those, and any hybrid's or VASP's values are single points. A positive binding is a gain. One that breaks or much stretches a bond of the slab counts as reacted, and is used only where no other was found, or where most clusters react. A cluster is heaped if an atom sits on top of others, or stands over 1.2 Å above one and clearly further from the slab, so an upright one counts. Any other is called flat, and can be tilted, puckered or even three-dimensional. Either may be a saddle. This method missed our own marks against measurements. In r²SCAN+rVV10, dimers' binding on metals had a median error of 47% (0.09 eV; always guessing the measured median gives 34%), too strong in 6 of 14, with the right sign in 10 of 11 changes over 0.1 eV. Lone atoms' binding, nearly all on metals, had a median error of 26% (0.53 eV; always guessing the measured median gives 15%), too strong in 21 of 26, with the right sign in 48 of 62 changes over 0.1 eV. Whether the flat cluster of six is the lower gave the observed wetting in 50 of 59 pairs, and wrongly said 'wets' in 9 and 'does not wet' in 0, while guessing that metals alone are wetted gets 50. No nitride, silica or passivated face was among these. The search can miss a form's lowest cluster, and the slab, its mesh or a sheet's cell can be too small. A search of twice the effort from another seed, on 25 random pairs whose surface mostly stays intact, ended over 0.1 eV lower for 8 of 129 structures and as much higher for 1 (by at most 1.2 eV, or 11% of that one's binding against free atoms). It found 6 forms that the first hadn't, and missed 3. With a denser mesh (and a metal one layer thicker) or a wider sheet, the binding per atom of 12 clusters of four against free atoms moved by at most 0.09 eV (2%). Heaped less flat moved by at most 0.11 eV (10% of its mean size), but for one case whose new search missed the lowest heap, by 2.0 eV."], "members": [{"member": "2 atoms", "note": "Its own record lists doubts.", "r²SCAN+rVV10": 1.98, "HSE06+D3(BJ)": 1.86}, {"member": "3 atoms", "note": "Its own record lists doubts.", "r²SCAN+rVV10": 3.2}, {"member": "4 atoms", "note": "Its own record lists doubts.", "r²SCAN+rVV10": 3.08}, {"member": "5 atoms", "note": "Its own record lists doubts.", "r²SCAN+rVV10": 3.7}, {"member": "6 atoms", "note": "Its own record lists doubts.", "r²SCAN+rVV10": 3.53}]}, {"quantity": "energy per atom over the bulk metal, in eV", "methods_and_checks": ["Slab DFT in our DFT code, on the lowest flat and heaped clusters that a search with learned potentials and DFT found. Each semilocal method relaxed those, and any hybrid's or VASP's values are single points. A positive binding is a gain. One that breaks or much stretches a bond of the slab counts as reacted, and is used only where no other was found, or where most clusters react. A cluster is heaped if an atom sits on top of others, or stands over 1.2 Å above one and clearly further from the slab, so an upright one counts. Any other is called flat, and can be tilted, puckered or even three-dimensional. Either may be a saddle. This method missed our own marks against measurements. In r²SCAN+rVV10, dimers' binding on metals had a median error of 47% (0.09 eV; always guessing the measured median gives 34%), too strong in 6 of 14, with the right sign in 10 of 11 changes over 0.1 eV. Lone atoms' binding, nearly all on metals, had a median error of 26% (0.53 eV; always guessing the measured median gives 15%), too strong in 21 of 26, with the right sign in 48 of 62 changes over 0.1 eV. Whether the flat cluster of six is the lower gave the observed wetting in 50 of 59 pairs, and wrongly said 'wets' in 9 and 'does not wet' in 0, while guessing that metals alone are wetted gets 50. No nitride, silica or passivated face was among these. The search can miss a form's lowest cluster, and the slab, its mesh or a sheet's cell can be too small. A search of twice the effort from another seed, on 25 random pairs whose surface mostly stays intact, ended over 0.1 eV lower for 8 of 129 structures and as much higher for 1 (by at most 1.2 eV, or 11% of that one's binding against free atoms). It found 6 forms that the first hadn't, and missed 3. With a denser mesh (and a metal one layer thicker) or a wider sheet, the binding per atom of 12 clusters of four against free atoms moved by at most 0.09 eV (2%). Heaped less flat moved by at most 0.11 eV (10% of its mean size), but for one case whose new search missed the lowest heap, by 2.0 eV."], "members": [{"member": "2 atoms", "note": "Its own record lists doubts.", "r²SCAN+rVV10": 4.08, "PBEsol": 4.13, "rev-vdW-DF2": 3.98}, {"member": "3 atoms", "note": "Its own record lists doubts.", "r²SCAN+rVV10": 3.35, "PBEsol": 3.27, "rev-vdW-DF2": 3.24}, {"member": "4 atoms", "note": "Its own record lists doubts.", "r²SCAN+rVV10": 3.01, "PBEsol": 2.97, "rev-vdW-DF2": 2.9}, {"member": "5 atoms", "note": "Its own record lists doubts.", "r²SCAN+rVV10": 2.69, "PBEsol": 2.63, "rev-vdW-DF2": 2.57}, {"member": "6 atoms", "note": "Its own record lists doubts.", "r²SCAN+rVV10": 2.49, "PBEsol": 2.46, "rev-vdW-DF2": 2.41}], "agreement": {"margin": 0.04, "all methods": {"on_each_member's_sign": {"agree": 5, "disagree": 0}, "on_each_pair's_order": {"agree": 10, "disagree": 0}}, "PBEsol against r²SCAN+rVV10": {"on_each_member's_sign": {"agree": 5, "disagree": 0}, "on_each_pair's_order": {"agree": 10, "disagree": 0}, "mean_difference": -0.032, "mean_absolute_difference_as_percent_of_the_mean_size": 1.7, "mean_absolute_difference_in_changes_between_members_as_percent_of_their_mean_size": 7.6}, "rev-vdW-DF2 against r²SCAN+rVV10": {"on_each_member's_sign": {"agree": 5, "disagree": 0}, "on_each_pair's_order": {"agree": 10, "disagree": 0}, "mean_difference": -0.104, "mean_absolute_difference_as_percent_of_the_mean_size": 3.3, "mean_absolute_difference_in_changes_between_members_as_percent_of_their_mean_size": 2.3}}}]}